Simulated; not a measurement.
{"formula": "Y7S8", "space_group": "Fm-3m", "property": "orbital make-up of the electronic states", "method": {"name": "r²SCAN, with Löwdin's projections of the states", "program": "our DFT code", "known_error": "In our tests on 61 crystals, our DFT code and VASP agreed within 0.05 eV on a centre and 1 point on a share nine times in ten, but another choice of orbitals often changes a share by 10 to 60% of itself, and typically moves a centre by 0.1 eV, or by 0.3 for an early metal's d and 0.7 for a metal's p."}, "notes": ["Our DFT code projects the states on free atoms' orbitals, made orthogonal by Löwdin's method, and our own script averages over energy, so counts and shares are approximate.", "A shell's centre is the mean energy of the middle 80% of its filled states, over all its element's atoms, and its marks are the means around their 10% and 90% points. Its count includes its share of the bonds, so a formally empty shell has one too.", "Energies are from the Fermi level, and states are counted down to −17 eV. A shell may have gaps between its marks, so its centre is a mean and needn't be a level. Weight in a distant band can pull a mark far out, and the centre too.", "Densities of states are of both spins, and are converged to about 5%, except beside narrow peaks and in dips. Those at the Fermi level are averaged over about 0.1 eV, so beside a steep edge they take in its tail.", "The rest of the states lies in shells that aren't named, such as most elements' outer s, or in no orbital, as between the atoms. Most metals' empty p shells aren't projected on, so their neighbours' counts and shares take in part of that weight.", "The d shell of Y is wide enough to take in part of the neighbours' states, so its weight in the filled states and at the Fermi level can be too high."], "values": {"filled_shells": {"Y 4d": {"electrons_per_atom": 2.1, "centre_eV": null, "lower_mark_eV": null, "upper_mark_eV": -0.4}, "S 3p": {"electrons_per_atom": 4.7, "centre_eV": -5.1, "lower_mark_eV": -6.3, "upper_mark_eV": -3.9}}, "states_at_the_fermi_level_per_eV_per_atom": 0.32, "mean_states_per_eV_per_atom_in_ranges_from_the_fermi_level": {"−1.5 to 0 eV": 0.21, "−0.3 to 0 eV": 0.33, "0 to 0.3 eV": 0.39, "0 to 1.5 eV": 0.53}, "shares_at_the_fermi_level_percent": {"Y 4d": 83, "S 3p": 10, "the rest": 7}, "states_at_the_fermi_level_per_eV_per_atom_of_its_element": {"Y 4d": 0.56, "S 3p": 0.06}}, "structure": {"cell": {"a": 11.032}, "sites": [["Y", "4a", 0, 0, 0], ["Y", "24d", 0, 0.25, 0.25], ["S", "8c", 0.25, 0.25, 0.25], ["S", "24e", 0.2496, 0, 0]], "relaxed_in": "r²SCAN", "starting_structure": "a guess, made by putting other elements into another crystal's structure, and relaxing or resizing it with learned potentials"}, "ground_state": {"method": "r²SCAN", "program": "our DFT code", "energy_above_hull_meV_per_atom": 0, "magnetic_order": "none"}, "notes_on_the_results": {"notes": ["Part of Y 4d lies far down, among the s bands, which pull its lower mark down to −12.0 eV, and can pull its centre too, which comes out at −4.54 eV, so neither is given as a value.", "Within 1.5 eV of the Fermi level the density of states, per eV and atom and averaged over about 0.1 eV, is highest (0.73) at +1.35 eV. Within 1.5 eV of the Fermi level it is lowest (0.097) at the lower end of that range."]}, "run_times": {"this_property": ["Our DFT code, r²SCAN single point with density of states (15 atoms, 6×6×6 k-mesh, 11×11×11 k-mesh for the density of states): 13 s on 16 vCPUs (AMD EPYC)."]}}